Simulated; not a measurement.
{"series": "Paramagnetic pairs with Y on a site of Ge in quartz-type GeO₂, at the charge -1", "what_changes": "its partner (a small v is a vacancy)", "about": "These values are gathered from the members' own records, and the series may have further members that aren't given here. A pair of members is compared in the methods that have both. The methods disagree on it if two put it in opposite orders, each by more than any stated margin, and it's otherwise too close to tell if one is within that margin. Signs are counted likewise. A percentage is null where the mean size is within the margin. Agreement between methods doesn't show that they're right.", "quantities": [{"quantity": "the principal hyperfine coupling of ⁷³Ge, for the shell and along the axis where it's largest in HSE06, in MHz", "methods_and_checks": ["These are calculated by DFT in VASP, in HSE06, a dielectric-dependent PBE0, r²SCAN and PBEsol, all at HSE06's static structure, with no spin–orbit coupling. Even in the hybrids, a small isotropic part can be off by tens of per cent or more for that reason, as each record's tests on radicals show. Each cell has one k-point. For the same spin density a coupling goes as 1/S. Against measured couplings, HSE06's median error in size was 7% for nuclei other than transition-metal guests' own, which passed our check, and 39% for those, which missed it: d³ and d⁵ ions were too small, and the d⁷ and d⁸ ions of Co, Ni and Cu too large."], "members": [{"member": "Al_Ge, S = 1/2", "HSE06": 1.95, "DD-PBE0": 1.57, "r²SCAN": 3.07, "PBEsol": 3.76}, {"member": "F_O, S = 1/2", "note": "never the lowest charge", "HSE06": -677.0, "DD-PBE0": -693.0, "r²SCAN": -658.0, "PBEsol": -601.0}, {"member": "Y_Ge, S = 1/2", "note": "never the lowest charge", "HSE06": 24.4, "DD-PBE0": 24.8, "r²SCAN": 23.4, "PBEsol": 24.7}], "agreement": {"margin": 1.0, "all methods": {"on_each_member's_sign": {"agree": 3, "disagree": 0}, "on_each_pair's_order": {"agree": 3, "disagree": 0}}, "DD-PBE0 against HSE06": {"on_each_member's_sign": {"agree": 3, "disagree": 0}, "on_each_pair's_order": {"agree": 3, "disagree": 0}, "mean_difference": -5.33, "mean_absolute_difference_as_percent_of_the_mean_size": 2.4, "mean_absolute_difference_in_changes_between_members_as_percent_of_their_mean_size": 2.3}, "r²SCAN against HSE06": {"on_each_member's_sign": {"agree": 3, "disagree": 0}, "on_each_pair's_order": {"agree": 3, "disagree": 0}, "mean_difference": 6.37, "mean_absolute_difference_as_percent_of_the_mean_size": 3.0, "mean_absolute_difference_in_changes_between_members_as_percent_of_their_mean_size": 2.9}, "PBEsol against HSE06": {"on_each_member's_sign": {"agree": 3, "disagree": 0}, "on_each_pair's_order": {"agree": 3, "disagree": 0}, "mean_difference": 26.0, "mean_absolute_difference_as_percent_of_the_mean_size": 11.1, "mean_absolute_difference_in_changes_between_members_as_percent_of_their_mean_size": 10.8}}}, {"quantity": "the principal hyperfine coupling of ¹⁷O, for the shell and along the axis where it's largest in HSE06, in MHz", "methods_and_checks": ["These are calculated by DFT in VASP, in HSE06, a dielectric-dependent PBE0, r²SCAN and PBEsol, all at HSE06's static structure, with no spin–orbit coupling. Even in the hybrids, a small isotropic part can be off by tens of per cent or more for that reason, as each record's tests on radicals show. Each cell has one k-point. For the same spin density a coupling goes as 1/S. Against measured couplings, HSE06's median error in size was 7% for nuclei other than transition-metal guests' own, which passed our check, and 39% for those, which missed it: d³ and d⁵ ions were too small, and the d⁷ and d⁸ ions of Co, Ni and Cu too large."], "members": [{"member": "Al_Ge, S = 1/2", "HSE06": -297.0, "DD-PBE0": -309.0, "r²SCAN": -332.0, "PBEsol": -228.0}, {"member": "F_O, S = 1/2", "note": "never the lowest charge", "HSE06": -140.0, "DD-PBE0": -142.0, "r²SCAN": -148.0, "PBEsol": -132.0}, {"member": "Y_Ge, S = 1/2", "note": "never the lowest charge", "HSE06": -305.0, "DD-PBE0": -315.0, "r²SCAN": -354.0, "PBEsol": -259.0}], "agreement": {"margin": 1.0, "all methods": {"on_each_member's_sign": {"agree": 3, "disagree": 0}, "on_each_pair's_order": {"agree": 3, "disagree": 0}}, "DD-PBE0 against HSE06": {"on_each_member's_sign": {"agree": 3, "disagree": 0}, "on_each_pair's_order": {"agree": 3, "disagree": 0}, "mean_difference": -8.0, "mean_absolute_difference_as_percent_of_the_mean_size": 3.2, "mean_absolute_difference_in_changes_between_members_as_percent_of_their_mean_size": 6.1}, "r²SCAN against HSE06": {"on_each_member's_sign": {"agree": 3, "disagree": 0}, "on_each_pair's_order": {"agree": 3, "disagree": 0}, "mean_difference": -30.7, "mean_absolute_difference_as_percent_of_the_mean_size": 12.4, "mean_absolute_difference_in_changes_between_members_as_percent_of_their_mean_size": 24.8}, "PBEsol against HSE06": {"on_each_member's_sign": {"agree": 3, "disagree": 0}, "on_each_pair's_order": {"agree": 3, "disagree": 0}, "mean_difference": 41.0, "mean_absolute_difference_as_percent_of_the_mean_size": 16.6, "mean_absolute_difference_in_changes_between_members_as_percent_of_their_mean_size": 37.0}}}]}